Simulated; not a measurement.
{"reaction": "Ru(C2H5)Cp(CO)2 + GeH4 → RuHCp(CO)2 + GeH3CH2CH3", "what": "Exchange of ligands in the gas: C2H5 on Ru changes places with H on the Ge of GeH4.", "abbreviations": {"Cp": "cyclopentadienyl, C5H5"}, "about": "One reaction of two uncharged molecules in the gas. The first is a precursor for atomic layer or chemical vapour deposition, a fragment of one or the product of its earlier exchanges, and the other a co-reactant, etchant, by-product or radical that it may meet. Such reactions run where doses overlap, and are only analogues of those on a surface. The reaction was listed by rule, so the same pair may react faster in another way, and its molecules may never have been made. Each is taken as a monomer, though some, such as BH3 and many of Al's, dimerise. Formulas show which atoms are joined, and no multiple bonds.", "method": {"program": "PySCF 2.15.1, in Gaussian basis sets with density fitting. Elements beyond Kr have scalar-relativistic core potentials, and lighter ones no relativity.", "search": "The learned potential OrbMol-v2 searched each molecule's shapes, conformers and spins. It sought the path from random guesses with the bonds half made, and by drawing the free molecules together, and followed each saddle down on both sides. Isomers of one complex are taken to interconvert freely.", "structures": "The lowest few forms of each molecule and the lowest path's saddles were relaxed in ωB97X-D3(BJ), in def2-TZVP with def2-SVP on C and H. So were that path's intermediates, and the reactants' complex and the deepest one where the potential binds them by over 34 kJ/mol, in one whole spin. That functional also gave the harmonic vibrations (by finite differences), the dipoles, the Mayer bond orders and the Hirshfeld charges, whose free atoms are spherical, spin-restricted Hartree–Fock ones.", "energies": "Single points on those structures in def2-TZVPD, with no counterpoise correction. ωB97M-V is the main method, and each molecule has the spin that is lowest in it. Open shells are unrestricted, and so is a singlet saddle, pair's complex or molecule with a partly filled d shell, where ωB97X-D3(BJ) finds that lower. Those states were tested for stability only in that functional, from which the others start. The d⁰ molecules of Cr, Ru and Os were tested too, unless a doubt says otherwise, but are taken as open shells only where all four functionals prefer that by 8 kJ/mol or more, since exact exchange favours it. Other singlet molecules are restricted and untested. r²SCAN has no exact exchange, and usually puts barriers too low. Spin–orbit coupling is left out, but for the levels of free O, OH and halogen atoms, which are from separate first-order PBE0 runs in our DFT code.", "thermal_terms": "Ideal gases at 1 bar, of rigid rotors with unscaled harmonic vibrations, each in one conformer. The entropy of modes under about 100 cm⁻¹ is damped by Grimme's formula. All the methods share these terms.", "rates": "Transition-state theory from the free reactants over each saddle, with Eckart's tunnelling. That is in series with their meeting, as hard spheres 5 Å across, and with the products' parting, by detailed balance with such a meeting (or for a single product, with its falling apart at kT/h). They're forward rates, in the limit of high pressure, with any complex in a steady state. An error of 10 kJ/mol changes one eightfold at 300 °C. The shared entropies' error can be tenfold too, and isn't in the spread."}, "known_errors": ["Against measurements on small molecules, ωB97M-V missed three of our five marks. Its reaction enthalpies are off by 7 kJ/mol on average (8%) in 27 cases with no transition metal, which passed, and by 20 (24%) in 14 with one, which missed. Its 16 rates of abstraction are off threefold on average, which passed. Its 12 other rates are off twentyfold, and their changes between like cases by 106%, which missed. The worst are its only two of transition metals: Ti(NMe2)4 with NH3 is ten million times too slow, for no known reason, and Fe(CO)4 with H2, which changes spin, 20,000 times too fast. Its 20 activation energies are off by 7 kJ/mol (42%), which missed. In that order CCSD(T), which lacks that Ti case, is off by 6%, 16%, elevenfold, eightfold and 21%. Four more cases have no calculated rate. Nearly all the rates are of silanes and germanes, and none is of Mo, W, Ru, Rh or Ir, nor of an exchange between centres, a silylation, an addition to an oxo or a transfer of O.", "In 47 random cases with a rate, most of them small, a separate search from other random starts gave one over ten times higher in 1 (2%), by 300,000 times, and over ten times lower in 2.", "DFT refines only the potential's lowest saddle for a stage, unless that fails. "], "molecules": {"Ru(C2H5)Cp(CO)2": {"spin": "singlet", "reacting_bonds": ["Ru–C 2.13 Å, order 0.91"], "charges_e": ["Ru +0.33"], "dipole_D": 2.94, "symmetry_number": 1}, "GeH4": {"spin": "singlet", "reacting_bonds": ["Ge–H 1.53 Å, order 0.96"], "charges_e": ["Ge +0.24"], "dipole_D": 0.0, "symmetry_number": 12}, "RuHCp(CO)2": {"spin": "singlet", "reacting_bonds": ["Ru–H 1.58 Å, order 0.82"], "charges_e": ["Ru +0.26"], "dipole_D": 3.16, "symmetry_number": 1}, "GeH3CH2CH3": {"spin": "singlet", "reacting_bonds": ["Ge–C 1.95 Å, order 1.02"], "charges_e": ["Ge +0.27"], "dipole_D": 0.81, "symmetry_number": 1}}, "reaction_enthalpy_at_298_K_kJ_mol": {"ωB97M-V": -51.3, "PW6B95-D3(BJ)": -48.1, "PBE0-D3(BJ)": -51.7, "r²SCAN-D4": -47.1, "range": "4.6 kJ/mol, 9% of their mean size", "signs": "agree"}, "of_which_zero_point_kJ_mol": 2.4, "reaction_entropy_at_298_K_J_mol_K": 31.4, "ωB97M-V_reaction_free_energy_at_1_bar_kJ_mol": {"100 °C": -63.3, "200 °C": -66.7, "300 °C": -70.2, "400 °C": -73.8}, "paths": [{"whole_spin": "singlet", "tries": 192, "path": "The lowest found. A lower one may exist.", "stages": [{"saddle_between": "the reactants' complex and the products' complex, by descents in DFT", "imaginary_mode_cm-1": "191i", "enthalpy_over_the_free_reactants_at_298_K_kJ_mol": {"ωB97M-V": 193.6, "PW6B95-D3(BJ)": 185.2, "PBE0-D3(BJ)": 179.0, "r²SCAN-D4": 177.5, "range": "16.1 kJ/mol, 9% of their mean size", "signs": "agree"}, "of_which_zero_point_kJ_mol": 2.5, "entropy_at_298_K_J_mol_K": -147.3, "parting": ["Ru–C 2.35 Å, order 0.43", "Ge–H 2.15 Å, order 0.12"], "forming": ["Ru–H 1.56 Å, order 0.79", "Ge–C 2.26 Å, order 0.53"], "other_bonds_between_the_two": ["Ru–Ge 2.56 Å, order 0.49"], "charge_on_the_first_reactants_atoms_e": 0.01, "structure_Å": "Ru 0.00 0.00 0.00; C -0.84 -1.83 -1.21; H -0.80 -1.86 -2.31; H 0.17 -2.14 -0.91; C -1.82 -2.88 -0.69; H -1.46 -3.89 -0.96; H -2.83 -2.77 -1.12; H -1.93 -2.86 0.40; C -0.30 0.33 3.43; H 0.05 1.00 4.22; C 0.35 -0.86 3.00; H 1.26 -1.28 3.43; C -0.37 -1.41 1.92; H -0.22 -2.42 1.53; C -1.47 -0.52 1.63; H -2.41 -0.82 1.16; C -1.39 0.55 2.59; H -2.08 1.40 2.64; C 0.86 1.36 1.02; O 1.39 2.23 1.52; C 1.40 -0.03 -1.24; O 2.24 -0.06 -2.02; Ge -2.01 0.07 -1.58; H -3.20 -0.90 -1.80; H -1.52 0.53 -2.96; H -2.68 1.26 -0.84; H -0.35 1.25 -0.87"}]}], "rates": {"°C": [100, 200, 300, 400], "log10_rate_constant_cm3_per_molecule_and_s": {"ωB97M-V": [-41.2, -35.3, -31.4, -28.7], "PW6B95-D3(BJ)": [-40.1, -34.4, -30.7, -28.0], "PBE0-D3(BJ)": [-39.2, -33.7, -30.1, -27.6], "r²SCAN-D4": [-39.0, -33.5, -30.0, -27.4], "range": [2.2, 1.8, 1.4, 1.3]}, "ωB97M-V_log10_chance_per_collision": [-31.7, -25.8, -22.0, -19.3], "ωB97M-V_limited_at_300_°C_by": "a saddle", "ωB97M-V_tunnelling_factor_at_the_highest_saddle": [1.0, 1.0, 1.0, 1.0]}, "doubts": ["Some of these results are doubtful; see the notes after them."], "notes_on_the_results": {"doubts": ["On the potential the singlet saddle's descent towards the reactants stops in a strained form, about 162 kJ/mol over them. The way between the two wasn't sought, so the barrier may be higher."]}, "run_times": ["search over shapes, conformers and spins, with the learned potential OrbMol-v2, 4 runs (5 to 22 atoms): 10 to 219 s each on 4 vCPUs (AMD EPYC, Intel Xeon).", "ωB97X-D3(BJ) relaxations and vibrations, and single points in four functionals, in PySCF, 2 runs (16 to 22 atoms): 1,424 to 4,046 s each on 8 vCPUs (AMD EPYC).", "ωB97X-D3(BJ) relaxations and vibrations, and single points in four functionals, in PySCF, 2 runs (5 to 11 atoms): 24 to 197 s each on 4 vCPUs (AMD EPYC).", "search for a reaction's path, with the learned potential OrbMol-v2, 2 runs (27 atoms): 1,700 to 2,169 s each on 16 vCPUs (AMD EPYC).", "ωB97X-D3(BJ) saddle search and vibrations, and single points in four functionals, in PySCF (27 atoms): 8,214 s on 16 vCPUs (AMD EPYC)."]}